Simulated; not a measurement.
{"series": "The size of Al on a site of C in crystals with a gap, at the charge 0", "what_changes": "the host", "about": "These values are gathered from the members' own records, and the series may have further members that aren't given here. A pair of members is compared in the methods that have both. The methods disagree on it if two put it in opposite orders, each by more than any stated margin, and it's otherwise too close to tell if one is within that margin. Signs are counted likewise. A percentage is null where the mean size is within the margin. Agreement between methods doesn't show that they're right.", "quantities": [{"quantity": "the relaxation volume, in Å³", "methods_and_checks": ["Plane-wave PAW DFT, from supercells' stresses, with each method on its own lattice. Against measurements, and as a share of their mean size, HSE06 missed the volumes of 12 dopants in Si, Ge, GaAs and diamond by 20% on average, the pressure shifts of 16 levels in Si, Ge, GaAs and InP by 19%, and the traceless dipoles of 6 defects in Si and diamond by 26%, with every clear sign right. Most of those levels' shifts are largely the band's own. No other host was checked, and so no oxide or nitride."], "members": [{"member": "4H-SiC", "note": "The search met a lower arrangement of the same atoms, as another defect or with the host rebuilt, so this one is only metastable.", "HSE06": 18.2, "DD-r²SCAN": 18.5, "r²SCAN": 18.7}, {"member": "diamond", "HSE06": 10.0, "DD-r²SCAN": 10.1, "r²SCAN": 10.3}], "agreement": {"margin": 0.7, "all methods": {"on_each_member's_sign": {"agree": 2, "disagree": 0}, "on_each_pair's_order": {"agree": 1, "disagree": 0}}, "DD-r²SCAN against HSE06": {"on_each_member's_sign": {"agree": 2, "disagree": 0}, "on_each_pair's_order": {"agree": 1, "disagree": 0}, "mean_difference": 0.2, "mean_absolute_difference_as_percent_of_the_mean_size": 1.4, "mean_absolute_difference_in_changes_between_members_as_percent_of_their_mean_size": 2.4}, "r²SCAN against HSE06": {"on_each_member's_sign": {"agree": 2, "disagree": 0}, "on_each_pair's_order": {"agree": 1, "disagree": 0}, "mean_difference": 0.4, "mean_absolute_difference_as_percent_of_the_mean_size": 2.8, "mean_absolute_difference_in_changes_between_members_as_percent_of_their_mean_size": 2.4}}}]}